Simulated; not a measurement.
{"formula": "Na4CdGe2Se6", "space_group": "C2", "property": "band gap", "method": {"name": "HSE06, without phonons or spin–orbit coupling, but for the values that name the coupling", "program": "dft", "known_error": "In our tests on 150 semiconductors to which it gave 1 to 4 eV, HSE06 missed the measured gap by 0.3 eV on average, and was up to about 1 eV too narrow in ionic ones."}, "notes": ["HSE06's band edges were sought on its k-mesh, at points where the ground state's bands lie at or near their edges, and where its own levels pointed to a narrower gap. So a place that symmetry doesn't fix is usually taken from those bands, and is only rough.", "Coordinates of k are in the reciprocal axes of the conventional cell."], "values": {"band_gap_eV": 2.88, "gap_type": "indirect, but nearly direct", "valence_top_at": "near k = (0.4, 0, 0.33)", "conduction_bottom_at": "near k = (0.17, 0, 0.36)", "least_direct_gap_eV": 2.91, "least_direct_gap_at": "near k = (0.23, 0, 0.34)", "band_gap_with_spin_orbit_eV": 2.86}, "structure": {"cell": {"a": 7.839, "b": 12.082, "c": 7.104, "beta": 106.97}, "sites": [["Na", "2a", 0, 0, 0], ["Na", "2a", 0, 0.3085, 0], ["Na", "2a", 0, 0.6666, 0], ["Na", "2b", 0, 0.8419, 0.5], ["Cd", "2b", 0, 0.4764, 0.5], ["Ge", "4c", 0.1611, 0.1591, 0.5564], ["Se", "4c", 0.2342, 0.5015, 0.2494], ["Se", "4c", 0.2337, 0.6511, 0.7215], ["Se", "4c", 0.2381, 0.3248, 0.7422]], "relaxed_in": "r²SCAN", "starting_structure": "a guess, made by putting other elements into another crystal's structure, and relaxing or resizing it with learned potentials"}, "ground_state": {"method": "r²SCAN", "program": "dft", "energy_above_hull_meV_per_atom": 1, "band_gap_eV": 2.33, "magnetic_order": "none"}, "notes_on_the_results": {"notes": ["At their nearest, the two edges' k-points lie 0.19 Å⁻¹ apart.", "The gap with spin–orbit coupling is HSE06's, less the 0.02 eV that the coupling takes from the gap in r²SCAN on this structure."]}, "run_times": {"this_property": ["HSE06 single point with band energies (13 atoms, 30 k-points, bands at 9 k-points): 23 s on 16 vCPUs (AMD EPYC).", "r²SCAN+SOC single point with band energies (13 atoms, 30 k-points, with a search for the band edges over many further k-points): 33 s on 16 vCPUs (AMD EPYC).", "Together these used 15 vCPU-minutes.", "Of these, the runs added for a study of the band edges with spin–orbit coupling (methods run: r²SCAN+SOC) used 8.8 vCPU-minutes.", "A calculation may also rest on runs that weren't added for it."]}}